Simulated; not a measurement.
{"formula": "Cs2AsS5", "space_group": "P-1", "property": "band gap", "method": {"name": "HSE06, without phonons or spin–orbit coupling, but for the values that name the coupling", "program": "dft", "known_error": "In our tests on 150 semiconductors to which it gave 1 to 4 eV, HSE06 missed the measured gap by 0.3 eV on average, and was up to about 1 eV too narrow in ionic ones."}, "notes": ["Coordinates of k are in the reciprocal axes of the conventional cell."], "values": {"band_gap_eV": 2.86, "gap_type": "indirect", "valence_top_at": "zone-boundary point k = (0.5, 0, 0.5)", "conduction_bottom_at": "zone-boundary point k = (0, 0.5, 0.5)", "least_direct_gap_eV": 3.02, "least_direct_gap_at": "zone-boundary point k = (0, 0, 0.5)", "band_gap_with_spin_orbit_eV": 2.85}, "structure": {"cell": {"a": 7.158, "b": 7.173, "c": 9.828, "alpha": 87.85, "beta": 88.15, "gamma": 86.97}, "sites": [["Cs", "2i", 0.1858, 0.3449, 0.3596], ["Cs", "2i", 0.2288, 0.7812, 0.9736], ["As", "2i", 0.2493, 0.2861, 0.7784], ["S", "2i", 0.0118, 0.1623, 0.7021], ["S", "2i", 0.2649, 0.2807, 0.9965], ["S", "2i", 0.3147, 0.539, 0.6722], ["S", "2i", 0.4149, 0.8987, 0.4554], ["S", "2i", 0.4893, 0.922, 0.2573]], "relaxed_in": "r²SCAN+rVV10", "starting_structure": "a guess, made by putting other elements into another crystal's structure, and relaxing or resizing it with learned potentials"}, "ground_state": {"method": "r²SCAN+rVV10", "program": "dft", "energy_above_hull_meV_per_atom": 0, "band_gap_eV": 2.12, "magnetic_order": "none"}, "notes_on_the_results": {"notes": ["The gap with spin–orbit coupling is HSE06's, less the 0.01 eV that the coupling takes from the gap in r²SCAN on this structure."]}, "run_times": {"this_property": ["HSE06 single point with band energies (16 atoms, 24 k-points, bands at 5 k-points): 33 s on 32 vCPUs (Intel Xeon).", "r²SCAN single point (16 atoms, 24 k-points): 31 s on 4 vCPUs (Intel Xeon).", "r²SCAN single point (16 atoms, 90 k-points): 8 s on 16 vCPUs (AMD EPYC).", "r²SCAN single point with band energies, 2 runs (16 atoms, 24 k-points): 21 s (bands at 90 k-points) and 35 s (bands at 52 k-points) on 16 vCPUs.", "r²SCAN+SOC single point with band energies (16 atoms, 24 k-points, with a search for the band edges over many further k-points): 55 s on 16 vCPUs (Intel Xeon).", "Together these used 51 vCPU-minutes.", "Of these, the runs added for a study of the band edges with spin–orbit coupling (methods run: r²SCAN, r²SCAN+SOC) used 34 vCPU-minutes.", "A calculation may also rest on runs that weren't added for it."]}}